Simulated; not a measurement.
{"material": "amorphous Sb₂₀Ge₁₇Te₅₄.₈S₈.₂", "family": "chalcogenide glasses", "design": {"Ge": 17, "As": 0, "Sb": 20, "Si": 0, "Ga": 0, "chalcogens": {"Te": 87, "S": 13}}, "nominal_atomic_percent": {"Sb": 20, "Ge": 17, "Te": 54.81, "S": 8.19}, "method": "One small cell of this glass, which a learned potential quenched from the melt. r²SCAN-D3 in the DFT code relaxed the atoms without spin, in a cell whose volume the potential had set, and HSE06 was run on the result. A gap lies between a cell's highest filled and lowest empty levels at Γ. The gap without tail states leaves about four orbitals per hundred atoms out of each band. The formation energy is from the elements' crystals, with no correction. The quench is many orders of magnitude faster than any real melt's, and the glass has no hydrogen or pores, so a deposited film may be denser or lighter. This composition may crystallise or unmix when it is really melted. In tests r²SCAN-D3 lowered the potential's resting cells by 20 to 75 meV/atom, so the potential's structures are approximate.", "check_against_measurements": "None of these values has been checked against measurements.", "atoms_in_the_cell": {"Ge": 14, "S": 7, "Sb": 16, "Te": 44}, "shows_crystalline_order": false, "formation_energy_ev_per_atom": -0.016, "r2scan_gap_ev": 0.339, "r2scan_gap_without_tail_states_ev": 1.033, "hse06_gap_ev": 0.581, "hse06_gap_without_tail_states_ev": 1.365, "relaxation": {"converged": true, "steps": 12, "energy_change_ev": -2.119, "largest_force_left_ev_per_angstrom": 0.053}, "structure_from_the_learned_potential": {"cubic_cell_side_angstrom": 13.907, "positions_angstrom": {"Ge": [[4.637, 1.314, 3.601], [7.068, 7.531, 12.459], [6.769, 2.302, 6.952], [7.575, 12.404, 2.638], [8.145, 10.018, 9.475], [1.607, 4.028, 3.925], [5.624, 9.754, 6.765], [10.602, 6.432, 11.842], [13.645, 6.714, 10.204], [3.165, 13.594, 12.739], [0.85, 0.517, 1.434], [10.363, 9.942, 1.357], [6.098, 11.525, 11.674], [13.779, 10.959, 2.715]], "S": [[1.589, 1.924, 4.918], [6.418, 13.574, 12.51], [12.923, 8.006, 6.741], [7.161, 8.319, 7.934], [0.644, 10.652, 9.823], [3.002, 4.76, 9.686], [6.31, 11.476, 9.435]], "Sb": [[13.481, 5.661, 7.34], [3.759, 10.347, 3.644], [2.808, 3.307, 7.678], [13.251, 7.524, 0.322], [9.807, 12.35, 8.353], [2.581, 3.195, 11.549], [7.476, 8.945, 3.223], [4.108, 5.442, 0.606], [10.583, 7.954, 7.485], [13.464, 12.775, 9.306], [2.926, 11.254, 9.167], [8.012, 0.597, 10.814], [5.427, 6.636, 8.882], [13.178, 1.869, 5.721], [12.035, 3.565, 0.497], [9.29, 4.575, 5.354]], "Te": [[1.328, 10.21, 5.432], [11.663, 8.527, 10.622], [2.331, 5.707, 6.14], [9.777, 7.333, 4.71], [4.749, 7.817, 11.38], [7.048, 1.049, 2.63], [8.182, 9.933, 12.427], [11.118, 12.17, 10.851], [3.098, 0.73, 10.209], [0.1, 2.645, 8.372], [4.895, 0.655, 6.157], [10.331, 6.725, 0.555], [11.432, 1.276, 12.833], [12.899, 13.532, 3.004], [3.326, 8.568, 7.994], [10.519, 5.163, 8.143], [0.75, 7.349, 2.828], [12.789, 10.31, 0.057], [12.142, 11.719, 6.988], [1.402, 7.327, 12.207], [3.614, 10.937, 12.345], [12.626, 4.522, 4.726], [7.963, 11.226, 4.985], [6.518, 4.778, 6.093], [5.17, 7.958, 4.62], [11.477, 10.093, 3.812], [0.915, 3.146, 1.04], [9.083, 1.343, 5.987], [2.686, 8.834, 1.51], [8.704, 4.075, 2.513], [8.879, 2.421, 12.776], [8.26, 5.881, 10.846], [4.328, 3.975, 3.103], [5.879, 10.776, 1.413], [0.451, 13.5, 12.927], [6.478, 2.605, 9.532], [10.772, 2.187, 2.686], [2.05, 12.596, 6.589], [9.669, 12.539, 1.114], [3.167, 13.458, 2.231], [12.4, 4.579, 11.275], [6.735, 6.519, 0.955], [5.102, 3.419, 12.824], [10.413, 1.386, 8.412]]}}, "structure_relaxed_by_dft": {"cubic_cell_side_angstrom": 13.907, "positions_angstrom": {"Ge": [[4.82, 1.164, 3.515], [6.899, 7.485, 12.583], [6.587, 2.277, 6.914], [7.796, 12.236, 2.524], [8.028, 10.339, 9.184], [1.607, 4.225, 3.942], [5.335, 9.736, 6.791], [10.424, 6.781, 11.915], [13.619, 6.605, 10.437], [3.279, 13.795, 12.631], [0.906, 0.409, 1.61], [10.947, 9.925, 1.209], [6.018, 11.695, 11.502], [0.193, 10.894, 2.623]], "S": [[1.565, 2.107, 4.986], [6.454, 13.635, 12.488], [12.858, 8.165, 6.968], [6.926, 8.482, 8.099], [0.609, 10.78, 9.943], [2.824, 4.745, 9.741], [6.237, 11.876, 9.286]], "Sb": [[13.305, 5.743, 7.348], [4.066, 10.434, 3.569], [2.611, 3.332, 7.636], [13.356, 7.113, 0.823], [9.744, 12.831, 8.355], [2.387, 3.003, 11.414], [7.608, 8.725, 3.354], [3.965, 5.042, 0.608], [10.532, 8.175, 7.736], [13.421, 12.714, 8.9], [2.88, 11.342, 9.159], [8.024, 0.669, 10.751], [5.236, 6.8, 9.118], [13.099, 2.074, 5.631], [12.058, 3.372, 0.764], [9.257, 4.602, 5.395]], "Te": [[1.504, 10.056, 5.171], [11.702, 8.622, 10.612], [2.312, 5.794, 6.268], [9.674, 7.35, 4.877], [4.502, 7.667, 11.665], [7.334, 0.906, 2.696], [8.0, 9.993, 12.0], [11.141, 12.437, 10.747], [3.075, 0.602, 9.941], [13.829, 2.66, 8.337], [4.709, 0.626, 6.106], [9.802, 7.535, 0.52], [11.726, 1.212, 12.784], [13.123, 13.384, 3.309], [3.132, 8.572, 8.089], [10.34, 5.351, 8.263], [1.529, 7.347, 2.75], [13.228, 9.818, 13.789], [11.765, 11.662, 6.827], [1.29, 6.752, 12.654], [3.582, 11.108, 12.218], [12.561, 4.779, 4.679], [8.131, 11.076, 4.867], [6.462, 4.82, 6.254], [5.178, 7.935, 4.686], [11.946, 9.573, 3.572], [0.94, 3.007, 1.208], [8.85, 1.322, 5.897], [3.01, 9.179, 1.277], [8.974, 4.019, 2.501], [9.137, 2.413, 12.635], [8.131, 6.001, 10.827], [4.458, 3.809, 3.226], [6.147, 10.667, 1.278], [0.563, 13.266, 13.171], [6.504, 2.709, 9.474], [10.727, 1.845, 2.797], [1.854, 12.44, 6.535], [9.906, 12.325, 0.948], [3.399, 13.437, 2.053], [11.992, 4.733, 11.576], [6.536, 6.242, 0.994], [4.888, 3.093, 12.75], [10.305, 1.771, 8.245]]}}, "run_times": ["a learned potential's quench at 0.5 K/ps in LAMMPS, 4 melts to a run, 4 runs (399 to 401 atoms): 6,545 to 6,829 s each on 4 vCPUs (AMD EPYC).", "a learned potential's quench of 6 small cells in LAMMPS (81 atoms): 226 s on 4 vCPUs (AMD EPYC).", "r²SCAN-D3 relaxation, 6 runs (78 to 82 atoms): 182 to 348 s each on 16 vCPUs (AMD EPYC, Intel Xeon).", "r²SCAN-D3 single point, 6 runs (78 to 82 atoms): 12 to 17 s each on 16 vCPUs (AMD EPYC, Intel Xeon).", "HSE06 single point, 6 runs (78 to 82 atoms): 29 to 53 s each on 16 vCPUs (AMD EPYC)."]}